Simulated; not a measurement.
{"formula": "Ba3Si4As6", "space_group": "P2_1/m", "property": "Bader charges", "method": {"name": "r²SCAN+rVV10, with Bader's analysis of the density", "program": "our DFT code", "known_error": "In our tests on over 100 crystals, our DFT code's and VASP's mean charges of an element differed by 0.01 e in the median, and by about 0.3 e at most, in perchlorates, where our DFT code's match a calculation with all the electrons."}, "notes": ["Sites are numbered by element in the order of the structure's list, and are given only where an element's atoms differ by 0.05 e or more.", "A Bader charge is not an oxidation state: in a salt it's usually smaller, and in an alloy it also counts how the atoms share the space.", "Our own script averages the atoms' charges, and gives any maximum of the density on a bond between two like atoms of a non-metal or metalloid to those atoms."], "caution": "The crystal's structure or ground state is in some doubt; see the notes after the results.", "values": {"mean_charges_e": {"Ba": 1.37, "Si": 0.92, "As": -1.3}, "charges_of_unlike_sites_e": {"Si1": 1.21, "Si2": 1.17, "Si3": 0.65, "As1": -1.32, "As2": -1.23, "As3": -1.31, "As4": -1.31}, "mean_basin_volumes_Å3": {"Ba": 27.4, "Si": 15.4, "As": 32.6}}, "structure": {"cell": {"a": 7.801, "b": 7.439, "c": 11.857, "beta": 99.47}, "sites": [["Ba", "2e", 0.0029, 0.25, 0.0123], ["Ba", "2e", 0.4128, 0.25, 0.6491], ["Ba", "2e", 0.908, 0.25, 0.6371], ["Si", "2e", 0.3219, 0.25, 0.2979], ["Si", "2e", 0.8273, 0.25, 0.2984], ["Si", "4f", 0.4779, 0.5802, 0.9128], ["As", "2e", 0.1055, 0.25, 0.4185], ["As", "2e", 0.6035, 0.25, 0.4173], ["As", "4f", 0.2006, 0.0056, 0.8193], ["As", "4f", 0.2909, 0.5054, 0.1803]], "relaxed_in": "r²SCAN+rVV10", "starting_structure": "a guess, made by putting other elements into another crystal's structure, and relaxing or resizing it with learned potentials"}, "ground_state": {"method": "r²SCAN+rVV10", "program": "our DFT code", "energy_above_hull_meV_per_atom": 0, "magnetic_order": "none"}, "notes_on_the_results": {"notes": ["The remaining notes are on the crystal's structure and ground state.", "At its size, the gap in r²SCAN+rVV10 is typically 20 to 40% too narrow, by our tests, and can be under half the real one."]}, "run_times": {"this_property": ["Our DFT code, r²SCAN+rVV10 single point with Bader charges (26 atoms, 60 k-points): 25 s on 16 vCPUs (AMD EPYC)."]}}